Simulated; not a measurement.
{"property": "binding of a point defect to a dislocation", "host": "Zr", "host_structure": "hcp", "dislocation": "prismatic ⟨a⟩ edge dislocation", "burgers_vector": "1/3⟨11-20⟩, 3.18 Å long", "line": "[0001]", "glide_plane": "{1-100}", "defect": "W in place of Zr", "series": ["Substitutes for Zr, and its vacancy, at the prismatic ⟨a⟩ edge dislocation in Zr, by defect", "W in place of Zr at the dislocations of Zr, by dislocation", "Substitutional W at the prismatic ⟨a⟩ edge dislocation in hcp elements, by host"], "definition": "The defect's energy in the perfect crystal less that at its best place found at the core, each over the same cell without it, so that a positive value means attraction. The defect is defined by the atoms added and removed, and may take any shape.", "cell": "A periodic cell of 648 atoms, 10.2 Å long along the line, has two straight dislocations of opposite sign. Each lies 25 Å from the nearest other, and the cell was strained to cancel its mean normal stresses across the line, which leaves shear stresses of up to 0.1 GPa. Like dislocations repeat every 43 Å on a glide plane, which makes a split or spread core narrower than a lone one. One dislocation takes the defect.", "method": "Plane-wave PAW DFT in our DFT code, at 0 K, with no vibrations or spin–orbit coupling. Every run has a cutoff of 330 eV (the middle of its fade, and below the program's default for many elements) and Gaussian smearing of 0.25 eV. PBEsol relaxed the structures, at its own lattice. The values in r²SCAN and RPBE are single points on those, scaled to each one's own volume. Each supercell's energy follows our DFT code's search for lower electronic states, magnetic ones included. The reference is a perfect supercell of 256 atoms with the same length along the line. Forces are under 0.02 eV/Å, with the atoms over 13 Å across the line from the defect held, on a 1×1×2 k-mesh that is shifted by a quarter step. Half-shifted meshes of 2×2×6 and 3×3×6 in the two cells, run from the same moments with no new search, change PBEsol's binding by -0.01 eV, which is added to each method's value. They also decide between places within 0.08 eV.", "search": "At the core the learned potential PET-MAD made 47 relaxations, from unlike sites and from random leaps. DFT relaxed 4 structures: the lowest of those and some sites picked for their strain or bonding. The perfect crystal was searched likewise, with 1 in DFT.", "known_errors": "This kind of calculation narrowly missed its check against measurements. r²SCAN gave 9 of 13 bindings within a factor of 1.5 (median error 18%), while H in Al, N in Fe, O in Ta and Ag in Al were 36 to 70% too weak. Differences between like cases had 13 of 16 signs right, but a median error of 53%, where 50% was allowed. That covers only the hosts Al, Fe, Ni, Cu, Ag, Ta and W. In a test with embedded-atom potentials, this cell bound a vacancy 27% more strongly in Mg and 57% more strongly in Zr than a cell over twice as wide. In 5 DFT repeats, a line at least half as long again changed the binding by 0.015 eV (3%) on average. In 11 random cases, a search twice as wide and from another seed changed none by over 0.03 eV (3%). On nine bindings in Al, Cu, Mo and W, eight of them in smaller cells, r²SCAN in VASP differed by 0.012 eV (2%) on average, and by at most 0.035 eV (9%). On 27 in Al, Nb and Ta it differed by 0.029 eV (4%) on average, and most for Fe, whose moments differed too: by 0.12 eV (14%) in Ta, and by 0.23 eV in Nb, where our DFT code found no binding. In 58 tests of r²SCAN, PBEsol and RPBE on small cells, these settings gave forces within 0.5% of those at 600 eV with the default cores.", "binding_energy_eV": {"PBEsol": 0.89, "r²SCAN": 1.06, "RPBE": 0.96}, "agreement": "All find attraction. They span 0.17 eV, or 18% of their mean size.", "by_place": {"about": "PBEsol's binding at each unlike place that it relaxed, on the relaxations' mesh, plus the finer meshes' change of the best place's binding. So the other rows can be 0.1 eV off.", "columns": ["x from the core's middle (Å)", "y", "the clean site's volume (% over the crystal's)", "nearest atoms", "binding (eV)"], "rows": [[0.6, -1.5, -4.2, "8 Zr at 2.66–2.97 Å", 0.89], [19.3, 2.8, 0.0, "12 Zr at 2.95–3.30 Å", 0.07, "between the dislocations"], [1.4, 1.6, 9.0, "10 Zr at 2.75–3.37 Å", -0.14]]}, "structures_in_PBEsol": {"about": "Of the main states. Atoms are given in Å from the guest, with z along the line, and at the core y normal to {1-100}. The crystal's nearest neighbours are 3.17 Å apart. A Löwdin charge depends on its basis, and suits only a comparison of the two places.", "clean_core": {"atoms_unlike_the_crystal's_by_common_neighbour_analysis_in_5.12_ang_of_line": {"other": 16}}, "at_the_core": {"ang_from_the_core's_middle": 1.6, "side": "the extra half-plane's (compressed)", "clean_site's_Voronoi_volume_percent_over_the_crystal's": -4.2, "nearest_atoms": "8 Zr at 2.66–2.97 Å", "ang_off_its_site": 0.35, "host_atoms_that_moved_over_0.3_bonds": 0, "Lowdin_charge_e": -0.01, "moment_added_to_the_cell_muB": 0.0, "atoms": ["W 0.00 0.00 0.00", "Zr -2.66 0.03 0.00", "Zr 2.78 0.07 0.00", "Zr 0.50 2.82 0.00", "Zr 0.47 -1.48 2.43", "Zr 0.47 -1.49 -2.43", "Zr -1.12 -2.72 0.00", "Zr -1.11 1.28 -2.43", "Zr -1.11 1.28 2.43", "Zr 1.92 -2.83 0.00", "Zr 1.80 1.31 2.72", "Zr 1.80 1.31 -2.72", "Zr -2.58 -1.55 -2.55", "Zr -2.58 -1.55 2.56", "Zr -2.84 3.03 0.00", "Zr 3.41 -1.65 2.55", "Zr 3.41 -1.65 -2.55"]}, "in_the_perfect_crystal": {"nearest_atoms": "12 Zr at 3.07–3.09 Å", "ang_off_its_site": 0.01, "host_atoms_that_moved_over_0.3_bonds": 0, "Lowdin_charge_e": 0.14, "moment_added_to_the_cell_muB": 0.0, "atoms": ["W 0.00 0.00 0.00", "Zr -1.55 2.65 0.00", "Zr -3.07 0.02 0.00", "Zr -1.51 -2.68 0.00", "Zr -1.53 -0.89 2.52", "Zr 1.53 -2.67 0.00", "Zr 0.01 1.77 2.52", "Zr 1.57 2.65 0.00", "Zr 0.00 1.77 -2.52", "Zr 3.08 0.02 0.00", "Zr 1.54 -0.89 2.52", "Zr 1.54 -0.89 -2.52", "Zr -1.53 -0.89 -2.53", "Zr -3.20 1.85 2.58", "Zr -3.20 1.85 -2.58", "Zr 0.01 -3.71 2.58", "Zr 3.21 1.85 -2.58", "Zr 3.22 1.85 2.58", "Zr 0.00 -3.71 -2.58"]}}, "run_times": ["PBEsol relaxation of the host alone in the dipole's cell, with a search for lower electronic states, in our DFT code (648 atoms): 279 s on one H100.", "a search of a defect's sites and shapes, with the learned potential PET-MAD, 2 runs (256 to 648 atoms): 73 to 158 s each on 16 vCPUs (AMD EPYC).", "PBEsol relaxation of the defect in the dipole's cell, with a search for lower electronic states, in our DFT code, 4 runs (648 atoms): 223 to 237 s each on one H100.", "PBEsol single point of the host alone in the dipole's cell, on a finer mesh, in our DFT code (648 atoms): 116 s on one H100.", "PBEsol single point of the defect in the dipole's cell, on a finer mesh, in our DFT code (648 atoms): 128 s on one H100.", "r²SCAN single point of the defect in the dipole's cell, with a search for lower electronic states, in our DFT code (648 atoms): 457 s on one H100.", "r²SCAN single point of the host alone in the dipole's cell, with a search for lower electronic states, in our DFT code (648 atoms): 447 s on one H100.", "RPBE single point of the defect in the dipole's cell, with a search for lower electronic states, in our DFT code (648 atoms): 208 s on one H100.", "RPBE single point of the host alone in the dipole's cell, with a search for lower electronic states, in our DFT code (648 atoms): 210 s on one H100.", "PBEsol relaxation of the host alone in the perfect supercell, with a search for lower electronic states, in our DFT code (256 atoms): 39 s on one H100.", "PBEsol relaxation of the defect in the perfect supercell, with a search for lower electronic states, in our DFT code (256 atoms): 44 s on one H100.", "PBEsol single point of the host alone in the perfect supercell, on a finer mesh, in our DFT code (256 atoms): 26 s on one H100.", "PBEsol single point of the defect in the perfect supercell, on a finer mesh, in our DFT code (256 atoms): 30 s on one H100.", "r²SCAN single point of the defect in the perfect supercell, with a search for lower electronic states, in our DFT code (256 atoms): 76 s on one H100.", "r²SCAN single point of the host alone in the perfect supercell, with a search for lower electronic states, in our DFT code (256 atoms): 64 s on one H100.", "RPBE single point of the defect in the perfect supercell, with a search for lower electronic states, in our DFT code (256 atoms): 41 s on one H100.", "RPBE single point of the host alone in the perfect supercell, with a search for lower electronic states, in our DFT code (256 atoms): 40 s on one H100."]}